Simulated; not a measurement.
{"series": "Pairs of Pt on a site of Si with a defect between the sites in silicon, at the charge -1", "what_changes": "the partner", "about": "These values are gathered from the members' own records, and the series may have further members that aren't given here. A pair of members is compared in the methods that have both. The methods disagree on it if two put it in opposite orders, each by more than any stated margin, and it's otherwise too close to tell if one is within that margin. Signs are counted likewise. A percentage is null where the mean size is within the margin. Agreement between methods doesn't show that they're right.", "quantities": [{"quantity": "the relaxation volume with the Fermi level tied to the valence band's edge, in Å³", "methods_and_checks": ["Plane-wave PAW DFT, from supercells' stresses, with each method on its own lattice. Against measurements, and as a share of their mean size, HSE06 missed the volumes of 12 dopants in Si, Ge, GaAs and diamond by 20% on average, the pressure shifts of 16 levels in Si, Ge, GaAs and InP by 19%, and the traceless dipoles of 6 defects in Si and diamond by 26%, with every clear sign right. Most of those levels' shifts are largely the band's own. No other host was checked, and so no oxide or nitride."], "members": [{"member": "an interstitial C", "HSE06": 0.4, "DD-r²SCAN": 0.7, "r²SCAN": 0.7}, {"member": "an interstitial F", "HSE06": 5.9, "DD-r²SCAN": 6.0, "r²SCAN": 6.2}, {"member": "an interstitial H", "HSE06": 0.6, "DD-r²SCAN": 0.7, "r²SCAN": 0.9}, {"member": "an interstitial Li", "HSE06": 4.6, "DD-r²SCAN": 4.8, "r²SCAN": 4.8}, {"member": "an interstitial Na", "HSE06": 12.2, "DD-r²SCAN": 12.3, "r²SCAN": 12.5}, {"member": "an interstitial O", "HSE06": 10.2, "DD-r²SCAN": 10.1, "r²SCAN": 10.2}], "agreement": {"margin": 0.7, "all methods": {"on_each_member's_sign": {"agree": 4, "disagree": 0, "too_close_to_tell": 2}, "on_each_pair's_order": {"agree": 14, "disagree": 0, "too_close_to_tell": 1}}, "DD-r²SCAN against HSE06": {"on_each_member's_sign": {"agree": 4, "disagree": 0, "too_close_to_tell": 2}, "on_each_pair's_order": {"agree": 14, "disagree": 0, "too_close_to_tell": 1}, "mean_difference": 0.117, "mean_absolute_difference_as_percent_of_the_mean_size": 2.7, "mean_absolute_difference_in_changes_between_members_as_percent_of_their_mean_size": 2.6}, "r²SCAN against HSE06": {"on_each_member's_sign": {"agree": 4, "disagree": 0, "too_close_to_tell": 2}, "on_each_pair's_order": {"agree": 14, "disagree": 0, "too_close_to_tell": 1}, "mean_difference": 0.233, "mean_absolute_difference_as_percent_of_the_mean_size": 4.1, "mean_absolute_difference_in_changes_between_members_as_percent_of_their_mean_size": 2.0}}}]}